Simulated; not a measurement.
{"material": "amorphous Si₄₂Sr₃₄Al₂₄ oxide", "family": "silicate, aluminate and oxynitride glasses", "design": {"Al": 24, "Mg": 0, "Sr": 34, "La": 0, "Y": 0, "Sc": 0, "Ta": 0, "Ti": 0, "nitrogen": 0}, "nominal_atomic_percent": {"Si": 16.54, "Sr": 13.39, "Al": 9.45, "O": 60.63}, "method": "One small cell of this glass, which a learned potential quenched from the melt. r²SCAN in the DFT code relaxed the atoms without spin, in a cell whose volume the potential had set, and HSE06 was run on the result. A gap lies between a cell's highest filled and lowest empty levels at Γ, so tail and defect states count. The formation energy is from the elements' crystals and O₂ and N₂ molecules, with no correction. The quench is many orders of magnitude faster than any real melt's, and the glass has no hydrogen or pores, so a deposited film may be denser or lighter. This composition may crystallise or unmix when it is really melted.", "check_against_measurements": "None of these values has been checked against measurements.", "atoms_in_the_cell": {"Al": 8, "O": 51, "Si": 14, "Sr": 11}, "shows_crystalline_order": false, "formation_energy_ev_per_atom": -3.126, "r2scan_gap_ev": 4.415, "hse06_gap_ev": 5.497, "relaxation": {"converged": true, "steps": 8, "energy_change_ev": -0.088, "largest_force_left_ev_per_angstrom": 0.056}, "structure_from_the_learned_potential": {"cubic_cell_side_angstrom": 10.716, "positions_angstrom": {"Al": [[3.932, 3.049, 8.681], [4.838, 3.454, 1.189], [7.193, 9.055, 9.485], [0.112, 10.69, 5.263], [4.033, 6.003, 7.086], [3.972, 6.62, 2.081], [3.112, 8.03, 9.647], [1.3, 2.828, 4.843]], "O": [[7.631, 7.367, 9.087], [2.906, 6.775, 3.512], [9.901, 6.937, 7.545], [5.232, 7.78, 2.41], [4.432, 5.341, 5.125], [4.597, 4.352, 7.628], [5.578, 9.304, 5.204], [6.599, 9.167, 0.433], [3.793, 9.801, 6.933], [3.412, 6.682, 8.638], [7.754, 8.033, 2.658], [2.434, 6.324, 6.134], [10.388, 1.789, 8.092], [8.125, 2.294, 3.087], [4.402, 1.375, 8.201], [6.197, 9.508, 8.001], [10.024, 6.94, 4.904], [10.325, 2.931, 4.234], [0.8, 5.919, 0.819], [1.292, 8.021, 9.879], [8.202, 2.775, 5.8], [4.142, 1.978, 1.881], [10.073, 2.267, 10.63], [10.26, 10.654, 1.458], [0.858, 8.403, 1.801], [8.237, 8.226, 6.466], [1.895, 0.561, 8.141], [7.926, 2.407, 9.076], [7.526, 5.692, 7.012], [6.636, 3.432, 1.346], [2.154, 2.982, 8.645], [8.481, 10.202, 9.379], [6.049, 1.125, 5.063], [9.725, 4.314, 8.756], [3.892, 0.074, 3.771], [6.27, 10.219, 2.796], [0.807, 9.995, 3.822], [1.993, 1.985, 3.408], [1.08, 3.465, 6.549], [3.55, 9.696, 9.457], [5.104, 7.408, 6.725], [0.095, 9.215, 6.255], [9.229, 0.568, 4.962], [7.151, 4.689, 3.778], [4.292, 4.974, 1.803], [9.014, 4.53, 1.894], [2.223, 0.009, 1.746], [1.193, 1.221, 5.903], [1.919, 4.413, 4.23], [3.107, 7.418, 0.698], [4.716, 3.42, 10.172]], "Si": [[6.484, 8.749, 2.007], [1.43, 7.371, 0.668], [2.877, 5.61, 4.689], [3.097, 1.077, 2.685], [0.79, 10.029, 2.208], [8.192, 6.996, 7.639], [5.244, 8.999, 6.813], [5.501, 10.643, 4.19], [9.52, 2.766, 9.188], [1.237, 2.067, 7.511], [3.452, 0.066, 8.254], [7.705, 3.851, 2.52], [8.924, 2.111, 4.522], [9.871, 7.913, 6.151]], "Sr": [[2.579, 8.736, 4.99], [0.116, 10.446, 9.726], [5.879, 3.459, 5.533], [8.013, 0.926, 0.798], [0.472, 3.503, 1.708], [7.75, 0.727, 7.265], [6.549, 6.888, 4.635], [6.808, 4.542, 9.387], [1.166, 5.44, 8.65], [9.68, 6.758, 2.53], [9.649, 4.656, 6.131]]}}, "structure_relaxed_by_dft": {"cubic_cell_side_angstrom": 10.716, "positions_angstrom": {"Al": [[3.91, 3.043, 8.712], [4.842, 3.464, 1.208], [7.206, 9.058, 9.475], [0.094, 10.698, 5.25], [4.039, 5.99, 7.081], [3.946, 6.616, 2.089], [3.116, 8.037, 9.647], [1.3, 2.833, 4.844]], "O": [[7.622, 7.365, 9.076], [2.898, 6.791, 3.541], [9.892, 6.917, 7.519], [5.211, 7.775, 2.405], [4.401, 5.329, 5.161], [4.572, 4.334, 7.645], [5.605, 9.289, 5.199], [6.565, 9.125, 0.406], [3.817, 9.791, 6.935], [3.435, 6.687, 8.646], [7.736, 8.003, 2.617], [2.42, 6.339, 6.155], [10.383, 1.789, 8.087], [8.122, 2.303, 3.081], [4.391, 1.378, 8.214], [6.224, 9.517, 7.983], [10.058, 6.961, 4.883], [10.327, 2.927, 4.226], [0.778, 5.956, 0.816], [1.297, 8.048, 9.875], [8.214, 2.776, 5.789], [4.175, 1.98, 1.918], [10.07, 2.275, 10.622], [10.261, 10.671, 1.472], [0.853, 8.429, 1.782], [8.198, 8.159, 6.435], [1.908, 0.541, 8.133], [7.946, 2.44, 9.053], [7.534, 5.615, 7.053], [6.646, 3.469, 1.337], [2.137, 2.964, 8.674], [8.484, 10.214, 9.396], [6.061, 1.12, 5.036], [9.787, 4.316, 8.752], [3.91, 0.047, 3.782], [6.281, 10.201, 2.791], [0.812, 9.979, 3.829], [2.037, 1.977, 3.458], [1.12, 3.46, 6.55], [3.573, 9.698, 9.466], [5.123, 7.394, 6.725], [0.019, 9.242, 6.272], [9.216, 0.567, 4.925], [7.136, 4.694, 3.774], [4.266, 4.971, 1.827], [9.028, 4.545, 1.911], [2.223, 0.039, 1.755], [1.166, 1.219, 5.906], [1.882, 4.442, 4.23], [3.092, 7.407, 0.693], [4.698, 3.429, 10.194]], "Si": [[6.464, 8.737, 1.986], [1.425, 7.394, 0.657], [2.855, 5.618, 4.71], [3.126, 1.066, 2.708], [0.796, 10.053, 2.209], [8.179, 6.952, 7.631], [5.263, 8.988, 6.805], [5.524, 10.626, 4.186], [9.536, 2.789, 9.183], [1.237, 2.063, 7.514], [3.464, 0.058, 8.256], [7.71, 3.862, 2.523], [8.925, 2.115, 4.504], [9.842, 7.905, 6.138]], "Sr": [[2.575, 8.736, 5.007], [0.126, 10.488, 9.742], [5.871, 3.449, 5.535], [8.024, 0.974, 0.789], [0.472, 3.502, 1.718], [7.788, 0.729, 7.249], [6.51, 6.867, 4.58], [6.77, 4.55, 9.401], [1.19, 5.443, 8.632], [9.684, 6.775, 2.511], [9.682, 4.636, 6.13]]}}, "run_times": ["a learned potential's quench at 7 K/ps in LAMMPS, 4 melts to a run, 4 runs (399 to 401 atoms): 3,150 to 3,203 s each on 4 vCPUs (AMD EPYC).", "a learned potential's quench of 6 small cells in LAMMPS (81 atoms): 183 s on 4 vCPUs (AMD EPYC).", "r²SCAN relaxation, 6 runs (79 to 84 atoms): 23 to 54 s each on 16 vCPUs (AMD EPYC).", "r²SCAN single point, 6 runs (79 to 84 atoms): 7 to 20 s each on 16 vCPUs (AMD EPYC, Intel Xeon).", "HSE06 single point, 6 runs (79 to 84 atoms): 14 to 28 s each on 16 vCPUs (AMD EPYC, Intel Xeon)."]}